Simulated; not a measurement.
{"formula": "SrZr3O4F6", "space_group": "Fm-3m", "property": "elastic stiffness", "method": {"name": "r²SCAN, from the stresses under strains of about 1% with the atoms relaxed, at 0 K", "program": "dft", "known_error": "In our tests of r²SCAN on semiconductors and insulators without moments, the bulk modulus was typically 6% from the measured one (167 crystals), and the shear modulus 4%, mostly too high (57)."}, "notes": ["The constants are the independent ones, in Voigt's notation.", "The first three moduli are a polycrystal's, as Hill's means of Reuss's and Voigt's bounds, and they give the sound speeds and the Debye temperature. The hydrostatic bulk modulus is a single crystal's, in the limit of zero pressure. The minimum conductivity is Cahill's estimate of what vibrations alone would carry in the same solid fully disordered, at high temperature, and isn't the crystal's.", "An elastically stable crystal can still have unstable vibrations.", "The remaining notes are on the crystal's structure and ground state.", "The gap in r²SCAN is typically 20 to 30% too narrow, by our tests."], "structure": {"cell": {"a": 10.927}, "sites": [["Sr", "8c", 0.25, 0.25, 0.25], ["Zr", "24e", 0.278, 0, 0], ["O", "32f", 0.3839, 0.3839, 0.3839], ["F", "48h", 0, 0.1646, 0.1646]], "relaxed_in": "r²SCAN", "starting_structure": "a guess, made by putting other elements into another crystal's structure, and relaxing or resizing it with learned potentials"}, "values": {"bulk_modulus_GPa": 170, "shear_modulus_GPa": 68.8, "young_modulus_GPa": 182, "poisson_ratio": 0.32, "elastically_stable": true, "elastic_constants_GPa": {"C11": 253, "C12": 129, "C44": 73.7}, "density_g_per_cm3": 5.49, "hydrostatic_bulk_modulus_GPa": 170, "bulk_modulus_bounds_GPa": [170, 170], "shear_modulus_bounds_GPa": [68.5, 69.0], "universal_anisotropy_index": 0.04, "bulk_over_shear_modulus": 2.48, "young_moduli_along_x_y_z_GPa": [166, 166, 166], "linear_compressibilities_along_x_y_z_per_TPa": [1.96, 1.96, 1.96], "longitudinal_sound_speed_km_per_s": 6.91, "transverse_sound_speed_km_per_s": 3.54, "mean_sound_speed_km_per_s": 3.96, "debye_temperature_K": 521, "minimum_lattice_thermal_conductivity_W_per_m_K": 1.5}, "ground_state": {"method": "r²SCAN", "program": "dft", "energy_above_hull_meV_per_atom": 0, "magnetic_order": "none"}, "run_times": {"this_property": ["r²SCAN relaxation in a fixed cell for the elastic constants, 3 runs (28 atoms, 4×4×4 k-mesh): from 9 s (1 step) to 18 s (5 steps) on 16 vCPUs (AMD EPYC), summing to 37 s."]}}